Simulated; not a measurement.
{"formula": "Mn3Al2Si3", "space_group": "P-1", "property": "phonon spectrum", "method": {"name": "harmonic phonons by finite displacements in r²SCAN", "program": "The DFT code for the forces and phonopy 4.13 for the interpolation, with our own scripts for the force constants and sums", "known_error": "In our tests on crystals that r²SCAN makes magnetic metals, the highest optical frequency at Γ, without any longitudinal shift, was typically 4% from the measured one and at worst 19% (12 crystals), but it gave a stable ferromagnet (hcp Co) a large imaginary mode in two programs."}, "notes": ["The force constants are from frozen waves at 8 distinct wavevectors, on a superlattice that is at least 9 Å across.", "The electrons are smeared by 0.15 eV, which weakens any anomaly that comes from the Fermi surface.", "On a superlattice under 10 Å across the displacements may be off by 5% or more, since it has few of the long waves on which they rest.", "The sums over the modes are given whether or not the crystal survives to each temperature, and leave out anharmonicity, thermal expansion, the electrons' part and the spins' part.", "The k-points can move a metal's low modes far: in our tests a denser mesh raised one by half in one metal, and made a large imaginary one real in another.", "An instability that the Fermi surface causes between the calculated wavevectors could be missed, as could a weak one to a uniform strain.", "The Debye temperature is that of a Debye spectrum with the same mean frequency, and can lie far from the usual one, which rests on the sound waves.", "The dispersion's lines are in the reciprocal axes of the conventional cell, and run from Γ up to the wave that doubles the primitive cell. A point with * is interpolated, which is least sure for the lowest branches, and can make a real mode imaginary. On a superlattice under 10 Å across, a low mode with * can be off by half or more, as one was in our test of HfVGe.", "Wavevectors q are in the reciprocal axes of the conventional cell.", "The remaining notes are on the crystal's structure and ground state.", "r²SCAN can give a metal moments that are too large, or that the real one lacks, and can choose the wrong order."], "caution": "The crystal's structure or ground state is in some doubt; see the notes after the results.", "structure": {"cell": {"a": 4.698, "b": 6.312, "c": 7.54, "alpha": 99.7, "beta": 106.91, "gamma": 101.34}, "sites": [["Mn", "2i", 0.0201, 0.3006, 0.4077], ["Mn", "2i", 0.1263, 0.3269, 0.0625], ["Mn", "2i", 0.3867, 0.0451, 0.2292], ["Al", "2i", 0.0783, 0.6617, 0.275], ["Al", "2i", 0.4084, 0.6787, 0.0213], ["Si", "2i", 0.1658, 0.9882, 0.8817], ["Si", "2i", 0.2754, 0.046, 0.5278], ["Si", "2i", 0.4541, 0.5645, 0.6525]], "relaxed_in": "r²SCAN", "starting_structure": "a guess, made by putting other elements into another crystal's structure, and relaxing or resizing it with learned potentials"}, "values": {"has_imaginary_modes": false, "highest_frequency_cm-1": 498, "optical_frequencies_at_gamma_cm-1": [96, 141, 149, 163, 167, 172, 181, 186, 189, 192, 193, 199, 211, 216, 217, 230, 234, 241, 245, 252, 256, 275, 281, 289, 293, 298, 305, 319, 320, 323, 329, 332, 341, 354, 367, 372, 381, 391, 414, 418, 421, 436, 474, 475, 497], "frequencies_at_zone_boundary_cm-1": {"q = (0, 0, 1/2)": [73, 92, 95, 101, 117, 143, 155, 163, 168, 176, 176, 185, 191, 196, 201, 205, 207, 225, 229, 230, 233, 235, 254, 262, 266, 287, 289, 294, 297, 304, 314, 317, 329, 329, 337, 355, 360, 362, 371, 376, 398, 409, 424, 428, 430, 475, 475, 497], "q = (0, 1/2, 0)": [81, 94, 96, 110, 117, 142, 161, 171, 176, 176, 183, 191, 196, 196, 208, 214, 220, 222, 223, 227, 235, 236, 249, 254, 254, 264, 278, 289, 308, 309, 319, 323, 329, 335, 344, 346, 348, 358, 368, 376, 383, 407, 418, 419, 445, 480, 488, 495], "q = (1/2, 0, 1/2)": [85, 109, 114, 134, 144, 150, 155, 165, 171, 178, 190, 193, 202, 214, 220, 220, 223, 227, 230, 231, 242, 245, 250, 257, 268, 275, 284, 290, 299, 300, 308, 316, 320, 326, 329, 343, 354, 362, 366, 371, 380, 396, 419, 425, 440, 441, 477, 478], "q = (1/2, 0, 0)": [90, 92, 132, 132, 142, 147, 159, 163, 172, 178, 178, 181, 200, 203, 208, 216, 225, 228, 230, 237, 250, 252, 257, 272, 272, 283, 286, 292, 293, 301, 303, 316, 320, 328, 337, 340, 347, 350, 355, 381, 381, 405, 414, 425, 440, 442, 476, 478], "q = (1/2, 1/2, 0)": [95, 122, 125, 136, 146, 148, 151, 171, 179, 181, 186, 193, 196, 201, 202, 214, 219, 220, 240, 241, 245, 251, 252, 259, 268, 283, 284, 286, 289, 301, 306, 317, 330, 337, 345, 352, 356, 358, 367, 373, 385, 397, 414, 426, 440, 441, 463, 464], "q = (0, 1/2, 1/2)": [96, 105, 111, 127, 136, 141, 145, 156, 160, 166, 182, 184, 186, 203, 207, 209, 220, 221, 230, 231, 238, 248, 253, 254, 256, 269, 275, 282, 299, 301, 312, 323, 324, 332, 340, 349, 356, 362, 365, 376, 377, 402, 424, 433, 444, 479, 488, 498], "q = (1/2, 1/2, 1/2)": [106, 112, 134, 139, 150, 151, 165, 169, 176, 182, 183, 201, 201, 203, 208, 211, 221, 222, 228, 228, 235, 252, 253, 258, 272, 280, 287, 289, 296, 297, 311, 321, 328, 329, 344, 349, 353, 361, 364, 379, 389, 392, 419, 423, 438, 440, 460, 464]}, "dispersion_cm-1": {"(ζ, 0, 0)": {"ζ = 0": [0, 0, 0, 96, 141, 149, 163, 167, 172, 181, 186, 189, 192, 193, 199, 211, 217, 217, 230, 234, 241, 245, 252, 256, 275, 281, 289, 293, 298, 305, 319, 319, 323, 329, 332, 341, 354, 367, 372, 381, 391, 414, 418, 421, 436, 474, 475, 497], "ζ = 1/4*": [75, 77, 96, 126, 133, 139, 150, 165, 169, 181, 184, 188, 192, 201, 212, 220, 222, 224, 231, 235, 244, 248, 257, 264, 267, 270, 281, 286, 300, 304, 309, 314, 318, 334, 337, 340, 350, 361, 372, 382, 396, 400, 416, 424, 432, 471, 477, 480], "ζ = 1/2": [90, 92, 132, 132, 142, 147, 159, 163, 172, 178, 178, 181, 200, 203, 208, 216, 225, 228, 230, 237, 250, 252, 257, 272, 272, 283, 286, 292, 293, 301, 303, 316, 320, 328, 337, 340, 347, 350, 355, 381, 381, 405, 414, 425, 440, 442, 476, 478]}, "(0, ζ, 0)": {"ζ = 0": [0, 0, 0, 96, 141, 149, 163, 167, 172, 181, 186, 189, 192, 193, 199, 211, 217, 217, 230, 234, 241, 245, 252, 256, 275, 281, 289, 293, 298, 305, 319, 319, 323, 329, 332, 341, 354, 367, 372, 381, 391, 414, 418, 421, 436, 474, 475, 497], "ζ = 1/4*": [45, 55, 98, 104, 126, 143, 156, 170, 174, 179, 181, 186, 192, 199, 208, 213, 217, 222, 226, 231, 234, 241, 250, 258, 263, 278, 287, 290, 297, 313, 319, 320, 325, 332, 338, 343, 351, 364, 367, 381, 384, 409, 418, 421, 442, 475, 483, 496], "ζ = 1/2": [81, 94, 96, 110, 117, 142, 161, 171, 176, 176, 183, 191, 196, 196, 208, 214, 220, 222, 223, 227, 235, 236, 249, 254, 254, 264, 278, 289, 308, 309, 319, 323, 329, 335, 344, 346, 348, 358, 368, 376, 383, 407, 418, 419, 445, 480, 488, 495]}, "(0, 0, ζ)": {"ζ = 0": [0, 0, 0, 96, 141, 149, 163, 167, 172, 181, 186, 189, 192, 193, 199, 211, 217, 217, 230, 234, 241, 245, 252, 256, 275, 281, 289, 293, 298, 305, 319, 319, 323, 329, 332, 341, 354, 367, 372, 381, 391, 414, 418, 421, 436, 474, 475, 497], "ζ = 1/4*": [46, 52, 84, 94, 130, 137, 159, 163, 170, 178, 179, 190, 195, 198, 200, 212, 218, 221, 227, 233, 239, 239, 245, 258, 273, 284, 288, 294, 297, 307, 311, 325, 328, 329, 331, 348, 356, 365, 373, 379, 395, 411, 421, 423, 434, 475, 475, 497], "ζ = 1/2": [73, 92, 95, 101, 117, 143, 155, 163, 168, 176, 176, 185, 191, 196, 201, 205, 207, 225, 229, 230, 233, 235, 254, 262, 266, 287, 289, 294, 297, 304, 314, 317, 329, 329, 337, 355, 360, 362, 371, 376, 398, 409, 424, 428, 430, 475, 475, 497]}}, "density_of_states": {"bin_width_cm-1": 25, "percent_of_modes": [0, 0, 1, 2, 3, 5, 7, 8, 9, 9, 7, 8, 7, 8, 7, 4, 5, 3, 3, 3]}, "mean_frequency_cm-1": 273, "mean_frequency_by_element_cm-1": {"Mn": 242, "Al": 276, "Si": 301}, "debye_temperature_of_the_mean_frequency_K": 523, "widest_gap_cm-1": 0, "zero_point_energy_meV_per_atom": 50.7, "vibrational_free_energy_meV_per_atom": {"50 K": 51, "100 K": 49, "200 K": 39, "298 K": 21, "600 K": -76, "1000 K": -262}, "vibrational_entropy_J_per_K_mol_atoms": {"50 K": 0.8, "100 K": 4.6, "200 K": 14.2, "298 K": 22.1, "600 K": 38.2, "1000 K": 50.6}, "isochoric_heat_capacity_J_per_K_mol_atoms": {"50 K": 2.4, "100 K": 9.3, "200 K": 18.1, "298 K": 21.4, "600 K": 24.0, "1000 K": 24.6}, "isochoric_specific_heat_at_298_K_J_per_g_K": 0.564, "mean_on_site_force_constant_N_per_m": {"Mn": 213, "Al": 142, "Si": 168}, "rms_displacement_along_one_axis_at_298_K_Å": {"Mn": 0.064, "Al": 0.09, "Si": 0.075}, "rms_displacement_along_one_axis_at_0_K_Å": {"Mn": 0.038, "Al": 0.054, "Si": 0.049}, "rms_displacement_by_axis_at_298_K_Å": {"Mn": {"a": 0.063, "b": 0.065, "c": 0.065}, "Al": {"a": 0.084, "b": 0.075, "c": 0.106}, "Si": {"a": 0.074, "b": 0.078, "c": 0.076}}}, "ground_state": {"method": "r²SCAN", "program": "dft", "energy_above_hull_meV_per_atom": 78, "magnetic_order": "antiferromagnetic"}, "notes_on_the_results": {"notes": ["The zone's boundary is listed only where a wave doubles the cell. The softest mode there has 44% of its kinetic energy on Al, 35% on Mn and 21% on Si. Al moves furthest.", "The spectrum has no gap wider than 6 cm⁻¹.", "The forces are those of its calculated antiferromagnetic order at 0 K.", "The remaining notes are on the crystal's structure and ground state.", "Against the structure on which the magnetic orders were first compared, the lowest one's relaxation strains the crystal by up to 3.7% and shifts atoms by up to 0.42 Å."]}, "run_times": {"this_property": ["r²SCAN single point, 217 runs (spin-polarised): from 41 s (32 atoms, 144 k-points) to 6.5 min (64 atoms, 72 k-points) on 16 vCPUs, summing to 8.0 h.", "phonopy, phonon spectrum and thermal properties from given force constants (16 atoms): 3 s on 4 vCPUs (AMD EPYC).", "phonopy, phonon density of states from given force constants (16 atoms): 3 s on 4 vCPUs (AMD EPYC).", "phonopy, phonon dispersion from given force constants (16 atoms): 2 s on 4 vCPUs (AMD EPYC).", "Together these used 128 vCPU-hours."]}}